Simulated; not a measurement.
{"subject": "a clean grain boundary", "material": "MoP (WC type)", "boundary": "(20-21) twin boundary", "method": "Plane-wave PAW DFT in our DFT code, at 0 K, without vibrations or spin–orbit coupling. The cell is a periodic bicrystal of 40 atoms, with two equivalent boundaries about 13 Å apart. r²SCAN relaxed its atoms (to 0.01 eV/Å, from a shaken start in place of the program's test for saddles) and its third vector, with the other two held at r²SCAN's bulk lattice. The boundary's energy is the bicrystal's excess over the perfect crystal, on the same k-points in the plane. The work of separation is the energy to part one boundary into two faces in the same repeat, so it has no plastic work and no larger reconstruction. The faces are as the cut leaves them, and may keep part of the boundary. r²SCAN relaxed the faces on a coarser mesh, and their energy is on the bicrystal's. The values in PBEsol and RPBE are single points on r²SCAN's structures, scaled evenly to each method's own bulk volume. The bicrystal's mesh has 150 k-points, a Gaussian smearing of 0.15 eV is extrapolated to none, and the smooth cutoff's middle is 450 eV in r²SCAN, 450 eV in PBEsol and 450 eV in RPBE. The search for lower electronic states was on for these energies.", "search": "Potentials only proposed the structures. 610 trials, many with annealing, varied the grains' slide and the boundary's number of atoms, in repeats of up to 3 coincidence cells, at the crystal's own composition. Most ran on the learned potential NEP89, and the learned potential PET-MAD ranked the best. The first two searches, which were independent, ended on the same energy. r²SCAN relaxed 5 candidates, and this is the lowest that ended soundly, or the simplest within 0.003 J/m² plus 0.7% of it. The cut is the weakest that the potential found among 21 flat and wavy ones, with the two weakest compared in r²SCAN.", "lab_check": "Our energies of conducting compounds' boundaries have no lab check, as we found no usable measurement.", "our_tests": "These are of samples from all our crystals. Of 62 boundaries searched again, about three times as long and from other seeds, 4 fell by 3 to 5% in energy and no other by over 1%. In 30, grains 1.7 times as thick changed the energy by 1.3% on average (at most 6.5%), and the excess volume by 0.03 Å (10% of its mean). Relaxing 13 again, with no symmetry and the program's own tolerances and test for saddles, left 12 within 0.5%, while one grain of the other transformed. On six, VASP's r²SCAN was within 3% of our DFT code's in the work of separation, and in the energy within 4%, or 0.003 J/m² for a twin of 0.02.", "doubts": ["Its work of separation is an upper bound, as a larger repeat or a further search may find a weaker cut."], "geometry": {"relation": "The upper grain is the lower one turned by 180° about the boundary's normal.", "disorientation_deg": 47, "lower_grain's_directions": {"x": "[1-210]", "y": "[10-1-4]"}, "r²SCAN_lattice_constants_A": [3.235, 3.235, 3.181], "in_series": ["twins by 180° on planes through [1-210], at 133° (twice the plane's angle to (0001))", "twins by 180° about the boundary's normal"]}, "boundary_energy_J_m2": {"r²SCAN": 1.602, "PBEsol": 1.544, "RPBE": 1.433}, "work_of_separation_J_m2": {"r²SCAN": 2.87, "PBEsol": 3.32, "RPBE": 2.36}, "agreement": "The methods agree on the sign of the boundary's energy, and span 11% of r²SCAN's value. The methods agree on the sign of the work of separation, and span 33% of r²SCAN's value.", "r²SCAN_plain_faces": {"about": "r²SCAN relaxed the perfect crystal's slab, 14 Å thick or more and in its smallest repeat, at the flat cut on this plane that the potential found weakest. Where the grains' planes differ, it's the mean of their two slabs. The work to those faces is the work of that cleaving less the boundary's energy.", "work_of_cleaving_the_perfect_crystal_J_m2": 4.47, "work_of_separation_to_those_faces_J_m2": 2.87}, "r²SCAN_form": {"about": "A bond joins unlike atoms within 3.07 Å, so any between like atoms go uncounted. An atom is disturbed if its nearest shells, of twelve or more atoms, lie, as a root mean square, over a tenth of the shortest bond from their places in either grain. A hole's radius is the distance from its middle to the nearest nucleus. Counts are for one boundary.", "excess_volume_A3_per_A2": 0.04, "repeat_in_coincidence_cells": 1, "repeat's_area_A2": 22.5, "the_boundary's_plane_is": "no mirror or glide plane", "disturbed_atoms_per_nm2": 35.6, "net_bonds_missing_per_nm2": 4.4, "bonds_cut_in_separation_per_nm2": 17.8, "shortest_distances_A": {"bicrystal": {"Mo–Mo": 2.99, "Mo–P": 2.35, "P–P": 2.15}, "bulk": {"Mo–Mo": 3.18, "Mo–P": 2.45, "P–P": 3.18}}, "roomiest_hole's_radius_A": {"bicrystal": 2.15, "bulk": 2.03}}, "r²SCAN_sites": {"about": "The 8 most disturbed of the boundary's unlike sites, and then the bulk's.", "columns": ["element", "height_over_the_boundary_A", "in_each_repeat", "bonds", "shortest_bond_A", "mean_bond_A", "voronoi_volume_A3", "bader_charge_e"], "rows": [["P", 0.83, 1, 4, 2.37, 2.4, 14.5, -0.56], ["Mo", 0.51, 1, 6, 2.38, 2.54, 14.8, 0.72], ["P", -0.74, 1, 5, 2.36, 2.46, 13.9, -0.63], ["P", -1.76, 1, 7, 2.35, 2.56, 14.5, -0.87], ["Mo", -0.91, 1, 5, 2.35, 2.5, 15.2, 0.64], ["Mo", 1.76, 1, 6, 2.43, 2.49, 15.2, 0.76], ["Mo", -2.14, 1, 6, 2.42, 2.46, 14.4, 0.83], ["P", 1.95, 1, 7, 2.43, 2.53, 14.1, -0.91], ["Mo", "bulk", null, 6, 2.45, 2.45, 14.4, 0.81], ["P", "bulk", null, 6, 2.45, 2.45, 14.4, -0.81]]}, "r²SCAN_other_forms": [{"repeat_in_coincidence_cells": 3, "boundary_energy_J_m2": 1.594, "excess_volume_A3_per_A2": 0.21}, {"repeat_in_coincidence_cells": 2, "boundary_energy_J_m2": 1.665, "excess_volume_A3_per_A2": 0.32}], "r²SCAN_structure": {"about": "The relaxed bicrystal, in Cartesian Å. One boundary lies at z = 12.87, and the other at about 0.", "cell": [[3.235, 0.0, 0.0], [-1.618, 6.952, 0.0], [0.0, 0.0, 25.73]], "atoms": ["Mo 1.62 3.76 0.51", "P 0.00 5.48 0.83", "Mo 1.62 0.83 1.76", "P 0.00 2.63 1.95", "Mo 0.00 4.84 3.11", "P 1.62 6.68 3.29", "Mo 0.00 1.93 4.33", "P 1.62 3.75 4.58", "Mo 1.62 5.97 5.64", "P 1.62 0.85 5.84", "Mo 1.62 3.06 6.91", "P 0.00 4.89 7.15", "Mo 1.62 0.16 8.20", "P 0.00 2.00 8.41", "Mo 0.00 4.18 9.49", "P 1.62 6.00 9.66", "Mo 0.00 1.28 10.72", "P 1.62 3.08 11.10", "Mo 1.62 5.26 11.96", "P 1.62 0.02 12.12", "Mo 0.00 3.19 13.38", "P 1.62 1.47 13.70", "Mo 0.00 6.12 14.62", "P 1.62 4.32 14.81", "Mo 1.62 2.12 15.98", "P 0.00 0.27 16.15", "Mo 1.62 5.02 17.19", "P 0.00 3.20 17.44", "Mo 0.00 0.98 18.50", "P 0.00 6.10 18.71", "Mo 0.00 3.89 19.78", "P 1.62 2.06 20.01", "Mo 0.00 6.79 21.07", "P 1.62 4.95 21.28", "Mo 1.62 2.77 22.35", "P 0.00 0.95 22.52", "Mo 1.62 5.67 23.59", "P 0.00 3.87 23.97", "Mo 0.00 1.69 24.82", "P 0.00 6.94 24.99"]}, "notes_on_the_results": {"doubts": ["In r²SCAN, PBEsol and RPBE the cleaved cell is spin-polarised."]}, "run_times": ["search for the boundary's low forms, on the learned potential NEP89 (in LAMMPS) and the learned potential PET-MAD, 2 runs: 379 to 507 s each on 16 vCPUs (AMD EPYC).", "r²SCAN relaxation of the bulk, in our DFT code (2 atoms): 25 s on 16 vCPUs (AMD EPYC).", "r²SCAN relaxation of one form of the boundary, with single points of it and of the perfect crystal, in our DFT code, 5 runs (40 to 116 atoms): 182 to 694 s each on 16 vCPUs (AMD EPYC 9755, Intel Xeon 6975P-C).", "r²SCAN single points of the bicrystal and the perfect crystal, in our DFT code, 2 runs (40 to 84 atoms): 335 to 946 s each on 16 vCPUs (Intel Xeon).", "search for the weakest cut, on the learned potential PET-MAD (40 atoms): 31 s on 16 vCPUs (AMD EPYC).", "r²SCAN relaxation and single point of the cleaved cell, in our DFT code, 2 runs (40 atoms): 648 to 1,577 s each on 16 vCPUs (Intel Xeon).", "PBEsol relaxation of the bulk, in our DFT code (2 atoms): 21 s on 16 vCPUs (AMD EPYC).", "PBEsol single points of the bicrystal and the perfect crystal, in our DFT code (40 atoms): 349 s on 16 vCPUs (Intel Xeon).", "PBEsol single point of the cleaved cell, in our DFT code (40 atoms): 201 s on 16 vCPUs (Intel Xeon).", "RPBE relaxation of the bulk, in our DFT code (2 atoms): 25 s on 16 vCPUs (AMD EPYC).", "RPBE single points of the bicrystal and the perfect crystal, in our DFT code (40 atoms): 102 s on 16 vCPUs (AMD EPYC).", "RPBE single point of the cleaved cell, in our DFT code (40 atoms): 300 s on 16 vCPUs (Intel Xeon).", "r²SCAN single points of the bicrystal and the perfect crystal, in our DFT code (116 atoms): 317 s on 32 vCPUs (Intel Xeon).", "search for the perfect crystal's weakest flat cut, on the learned potential PET-MAD (22 atoms): 20 s on 8 vCPUs (Intel Xeon).", "r²SCAN relaxation and single point of the cleaved cell, in our DFT code (22 atoms): 1,252 s on 8 vCPUs (Intel Xeon)."]}